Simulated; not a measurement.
{"formula": "BaSrHg4", "space_group": "P6/mmm", "property": "plasma frequency and Fermi velocity", "method": {"name": "r²SCAN", "program": "The DFT code and BoltzTraP2 26.3.1", "known_error": "In our tests on 28 metals, its plasma frequencies missed the measured ones by 13% in the median and were mostly too high, most of all in the magnets Fe and FeSn, at 1.7 and 2.6 times the measured."}, "notes": ["BoltzTraP2 interpolated the bands from 4131 irreducible k-points. The sums over the Fermi surface are at 300 K, without spin–orbit coupling. The plasma frequency is Drude's, unscreened. All electrons are taken to have one mean free path λ, which isn't calculated. Correlations that make electrons heavier are left out."], "caution": "The crystal's structure or ground state is in some doubt; see the notes after the results.", "structure": {"cell": {"a": 5.091, "c": 8.176}, "sites": [["Ba", "1a", 0, 0, 0], ["Sr", "1b", 0, 0, 0.5], ["Hg", "4h", "1/3", "2/3", 0.2712]], "relaxed_in": "r²SCAN", "starting_structure": "a guess, made by putting other elements into another crystal's structure, and relaxing or resizing it with learned potentials"}, "values": {"plasma_frequency_eV": 3.86, "rms_fermi_velocity_1e5_m_per_s": 4.78, "resistivity_times_mean_free_path_1e-16_ohm_m2": 17.3, "lowest_plasma_frequency_eV": 3.3, "highest_plasma_frequency_eV": 4.11, "resistivity_times_mean_free_path_along_best_axis_1e-16_ohm_m2": 15.6, "resistivity_times_mean_free_path_along_worst_axis_1e-16_ohm_m2": 22.1}, "ground_state": {"method": "r²SCAN", "program": "dft", "energy_above_hull_meV_per_atom": 0, "magnetic_order": "none"}, "notes_on_the_results": {"notes": ["The plasma frequency is 4.11 eV in the ab plane and 3.30 along c, with a root mean square of 3.86. On their own k-mesh, these sums have 0.76 states per eV and atom at the Fermi level.", "The resistivity times λ is 15.6 × 10⁻¹⁶ Ω m² in the ab plane and 22.1 along c, with a harmonic mean of 17.3.", "The remaining notes are on the crystal's structure and ground state.", "Learned potentials relaxed some other structures of this formula and put them higher, and DFT didn't calculate them, so one may still be lower."]}, "run_times": {"this_property": ["r²SCAN single point with band energies, 2 runs (6 atoms, 320 k-points): 30 s (bands at 48 k-points) and 31 s (bands at 105 k-points) on 4 vCPUs (Intel Xeon).", "r²SCAN single point with band energies, 12 runs (6 atoms, 320 k-points): from 5 s (bands at 320 k-points) to 39 s (bands at 1,377 k-points) on 16 vCPUs, summing to 3.8 min.", "BoltzTraP2, band interpolation and Boltzmann transport, 5 runs (6 atoms, 5 bands): from 6 s (48 irreducible k-points) to 22 s (1,524 irreducible k-points) on 4 vCPUs (Intel Xeon), summing to 56 s.", "BoltzTraP2, band interpolation and Boltzmann transport (6 atoms, 5 bands, 4,131 irreducible k-points): 82 s on 32 vCPUs (AMD EPYC).", "Together these used 1.9 vCPU-hours."]}}